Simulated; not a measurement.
{"property": "segregation of a dopant, solute or vacancy to a planar fault", "host": "ZnTe", "host_structure": "zinc-blende", "fault": "intrinsic stacking fault on (1 1 1)", "guest": "As on a site of Te, at a charge of −1", "series": ["Guests on sites of Te at the intrinsic stacking fault on (1 1 1) in zinc-blende ZnTe"], "definition": "A segregation energy is that of the cell with the guest at a site, less that with it at the reference, 13.7 Å from the fault's middle. A negative one means that the fault binds the guest. The cell has a uniform background of opposite charge, and no free carriers. The record is for this charge alone, which needn't be the stable one. The fault is polar: in r²SCAN an electron's potential energy steps by −0.018 eV across it, as the height rises towards the cation face. So a negative guest lies 0.018 eV higher anywhere below the fault, until free carriers screen the step. Its energies are shifted to count from the crystal on the other side, with the repeated cell's own field taken out. Every method takes r²SCAN's step, so they agree more than they otherwise would.", "method": "r²SCAN, with plane waves and PAW, in a fixed periodic cell of 192 sites, in which the faults lie 28 Å apart and the guest 15.0 Å from its images. The learned potential PET-MAD, which knows no charge, relaxed 20 starts, with the guest or its neighbours pushed off each site. r²SCAN relaxed every atom, from each ideal site, shaken and without symmetry. The plane waves faded out smoothly about a cutoff of 390 eV, with Gaussian smearing of 0.01 eV, and energies are taken to zero width. The k-mesh was 2×2×1, shifted off Γ. The DFT code's search for lower electronic states ran on each final structure, and included magnetic ones. HSE06 and PBEsol repeated the main sites as single points on r²SCAN's structures, at 300 and 300 eV. The structures were scaled by 0.992 for PBEsol, which brings the pure host to that functional's own volume. There is no spin–orbit coupling, and no vibration or temperature. Neighbours are listed out to 3.23 Å, or to 1.22 times the nearest one's distance if that is more.", "known_errors": "No segregation energy has been checked against a measurement. Wider or longer cells moved ten guests' energies by 0.003 eV (3%) on average, and at most by 0.019. A search with about three times the starts, and harder shakes, changed one of 32 cases drawn at random by over 0.01 eV: an interstitial H, by 0.08. None of those guests had a lone pair.", "segregation_energy_on_the_site_nearest_the_fault's_middle_eV": {"r2SCAN": 0.042, "HSE06": 0.036, "PBEsol": 0.042}, "agreement": "The methods agree on the sign. They span 0.006, or 15% of their mean size.", "lowest_site_near_the_fault": {"height_ang": 3.1, "segregation_energy_eV": {"r2SCAN": 0.025, "HSE06": 0.021, "PBEsol": 0.023}}, "sites": [{"height_ang": -0.45, "segregation_energy_eV": {"r2SCAN": 0.042, "HSE06": 0.036, "PBEsol": 0.042}, "r2SCAN": {"without_the_guest": {"stacking": "hexagonal", "neighbours_ang": "3 Zn at 2.651, 1 Zn at 2.656", "bader_charge_e": -0.61}, "neighbours_ang": "4 Zn at 2.402", "move_off_the_site_ang": 0.0, "bader_charge_e": -0.78, "gap_on_a_mesh_that_misses_the_band_edges_eV": 2.3}}, {"height_ang": 3.1, "segregation_energy_eV": {"r2SCAN": 0.025, "HSE06": 0.021, "PBEsol": 0.023}, "r2SCAN": {"without_the_guest": {"stacking": "hexagonal", "neighbours_ang": "3 Zn at 2.649, 1 Zn at 2.655", "bader_charge_e": -0.61}, "neighbours_ang": "3 Zn at 2.399, 1 Zn at 2.405", "move_off_the_site_ang": 0.0, "bader_charge_e": -0.78, "gap_on_a_mesh_that_misses_the_band_edges_eV": 2.31}}, {"height_ang": -3.99, "segregation_energy_eV": {"r2SCAN": 0.026}, "r2SCAN": {"without_the_guest": {"stacking": "cubic", "neighbours_ang": "4 Zn at 2.648", "bader_charge_e": -0.61}, "neighbours_ang": "4 Zn at 2.399", "move_off_the_site_ang": 0.0, "bader_charge_e": -0.78, "gap_on_a_mesh_that_misses_the_band_edges_eV": 2.32}}, {"height_ang": -11.05, "segregation_energy_eV": {"r2SCAN": 0.018}, "r2SCAN": {"without_the_guest": {"stacking": "cubic", "neighbours_ang": "4 Zn at 2.648", "bader_charge_e": -0.61}, "neighbours_ang": "4 Zn at 2.398", "move_off_the_site_ang": 0.0, "bader_charge_e": -0.78, "gap_on_a_mesh_that_misses_the_band_edges_eV": 2.35}}, {"height_ang": 13.69, "role": "the reference", "stands_at_eV": 0.0, "r2SCAN": {"without_the_guest": {"stacking": "cubic", "neighbours_ang": "4 Zn at 2.648", "bader_charge_e": -0.61}, "neighbours_ang": "4 Zn at 2.399", "move_off_the_site_ang": 0.0, "bader_charge_e": -0.78, "gap_on_a_mesh_that_misses_the_band_edges_eV": 2.36}}], "clean_fault_r2SCAN": {"energy_mJ_per_m2": 22.3, "expansion_along_the_normal_ang": 0.034, "volume_for_each_site_ang3": 28.61}, "perfect_crystal_r2SCAN": {"space_group": "F-43m (216)", "unstrained_cell_to_which_the_indices_refer": {"a_ang": 6.114, "b_ang": 6.114, "c_ang": 6.114, "alpha": 90.0, "beta": 90.0, "gamma": 90.0}, "bulk_modulus_at_fixed_shape_and_sites_GPa": 50, "unstrained_gap_eV": 1.8}, "structures_r2SCAN": {"about": "The atoms are those nearest the guest, in Å from it, with z along the fault's normal.", "cell_ang": [[12.97, -7.488, 0.0], [0.0, 14.977, 0.0], [0.0, 0.0, 28.275]], "at_a_height_of_-0.45_ang": ["As 0.000 0.000 0.000", "Zn 1.959 1.132 0.803", "Zn 0.000 -2.263 0.802", "Zn -1.960 1.131 0.803", "Zn 0.000 0.000 -2.405", "Te 4.287 0.012 0.004", "Te 2.133 -3.719 0.004", "Te -2.154 3.707 0.004", "Te 2.154 3.707 0.004", "Te -2.133 -3.719 0.004", "Te -4.288 0.012 0.004", "Te 2.149 1.241 3.507", "Te 0.000 -2.481 3.507", "Te -2.148 1.241 3.507", "Te 2.133 1.231 -3.523", "Te 0.000 -2.463 -3.523", "Te -2.133 1.231 -3.523", "Zn 0.000 0.000 4.421"], "at_the_reference": ["As 0.000 0.000 0.000", "Zn 0.000 -0.003 -2.398", "Zn -1.960 -1.132 0.795", "Zn 0.001 2.264 0.792", "Zn 1.962 -1.132 0.790", "Te 2.153 -1.243 3.486", "Te 2.133 1.230 -3.504", "Te -0.001 2.486 3.487", "Te -2.133 1.230 -3.505", "Te -2.154 -1.244 3.488", "Te 0.001 -2.465 -3.505", "Te -2.153 -3.708 0.009", "Te -4.287 -0.012 0.008", "Te -2.134 3.718 0.008", "Te 2.135 3.719 0.008", "Te 4.289 -0.011 0.009", "Te 2.155 -3.708 0.009"]}, "run_times": ["r²SCAN relaxation of the perfect crystal, in the DFT code (2 atoms): 9 s on 8 vCPUs (AMD EPYC).", "r²SCAN relaxation of a fault, with single points of it and of the perfect crystal, in the DFT code, 2 runs (16 to 28 atoms): 59 to 115 s each on 16 vCPUs (AMD EPYC).", "a search of a guest's sites and forms on the learned potential PET-MAD (192 atoms): 87 s on 16 vCPUs (AMD EPYC).", "r²SCAN runs of the wide cell without a guest, in the DFT code, 2 runs (192 atoms): 50 to 347 s each on 16 vCPUs (AMD EPYC, Intel Xeon).", "r²SCAN relaxation and single point of a guest at one site, in the DFT code, 5 runs (192 atoms): 621 to 2,067 s each on 16 vCPUs (AMD EPYC, Intel Xeon).", "HSE06 single points on r²SCAN's structures, in the DFT code (192 atoms): 95 s on one H100.", "PBEsol search for the perfect crystal's volume, in the DFT code (2 atoms): 5 s on 8 vCPUs (AMD EPYC).", "PBEsol single points on r²SCAN's structures, in the DFT code, 3 runs (192 atoms): 151 to 396 s each on 16 vCPUs (AMD EPYC, AMD EPYC 9755, Intel Xeon)."]}